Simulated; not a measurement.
{"formula": "Ac2P3N7", "space_group": "C2/c", "property": "effective masses", "method": {"name": "r²SCAN without spin–orbit coupling or phonons, as the bare bands' conductivity masses, averaged over each edge's carriers at 300 K", "program": "The DFT code and BoltzTraP2 26.3.1", "known_error": "In our tests against HSE06 with spin–orbit coupling, r²SCAN's mean masses were 8% off for the electrons of 12 semiconductors and 13% off for the holes of nine, which were mostly too light."}, "notes": ["A carrier's mass is the harmonic mean over directions.", "The distance to the next band is the least at one k-point, among the states within 0.1 eV of the edge.", "Coordinates of k are in the reciprocal axes of the conventional cell.", "The remaining notes are on the crystal's structure and ground state.", "The gap in r²SCAN is typically 20 to 30% too narrow, by our tests."], "caution": "Some of these results are doubtful; see the notes after them.", "values": {"electron_mass_mₑ": 1.0, "electron_masses_by_direction_mₑ": {"at 13° from [101]": 0.72, "along b": 1.2, "at 14° from [10−1]": 1.3}, "electron_density_of_states_mass_mₑ": 1.5, "effective_density_of_conduction_states_at_300_K_per_cm3": 4.7e+19, "conduction_bottom_at": "near k = (0.02, 0, −0.36)", "distance_to_the_next_conduction_band_eV": 0.0, "hole_mass_mₑ": 2.3, "hole_masses_by_direction_mₑ": {"at 7° from [101]": 1.2, "along b": 3.6, "at 7° from [10−1]": 4.9}, "hole_density_of_states_mass_mₑ": 5.3, "effective_density_of_valence_states_at_300_K_per_cm3": 3.1e+20, "valence_top_at": "near k = (0.14, 0.61, −0.18)", "distance_to_the_next_valence_band_eV": 0.0}, "structure": {"cell": {"a": 7.937, "b": 10.694, "c": 7.9, "beta": 110.74}, "sites": [["Ac", "8f", 0.2294, 0.0442, 0.478], ["P", "4e", 0, 0.745, 0.25], ["P", "8f", 0.1156, 0.271, 0.1335], ["N", "4e", 0, 0.3397, 0.25], ["N", "8f", 0.0308, 0.3427, 0.9306], ["N", "8f", 0.1085, 0.124, 0.1329], ["N", "8f", 0.1776, 0.1656, 0.7716]], "relaxed_in": "r²SCAN", "starting_structure": "a guess, made by putting other elements into another crystal's structure, and relaxing or resizing it with learned potentials"}, "ground_state": {"method": "r²SCAN", "program": "dft", "energy_above_hull_meV_per_atom": 0, "magnetic_order": "none"}, "notes_on_the_results": {"notes": ["HSE06 puts the valence top at zone-boundary point k = (0, 1, 0), so the holes' masses may differ from these."]}, "run_times": {"this_property": ["r²SCAN single point with band energies, 6 runs (24 atoms, 32 k-points): from 12 s (bands at 122 k-points) to 72 s (bands at 320 k-points) on 16 vCPUs, summing to 4.6 min.", "r²SCAN single point with band energies (24 atoms, 32 k-points, bands at 2 k-points): 25 s on 4 vCPUs (Intel Xeon).", "BoltzTraP2, band interpolation and Boltzmann transport (24 atoms, 6 bands, 672 irreducible k-points): 46 s on 4 vCPUs (AMD EPYC).", "Together these used 78 vCPU-minutes."]}}